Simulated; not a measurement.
{"property": "nucleation of a metal on a surface: a small cluster, flat against heaped", "metal": "Bi", "atoms": 6, "substrate": "bare tetragonal W₂N(001), of the β-Mo₂N type", "series": ["Bi clusters on bare tetragonal W₂N(001), of the β-Mo₂N type, by the number of atoms", "Clusters of 6 atoms on bare tetragonal W₂N(001), of the β-Mo₂N type, by the metal", "Clusters of 6 Bi atoms, by the substrate"], "slab": "The slab was cut from the bulk crystal, with 4 atomic layers. The lowest 2 are held at the bulk's places. Its cell has 96 atoms. This ordered crystal is a model of the cubic phase, whose N atoms are disordered. So a structure in which the slab's atoms have moved far can count some of that gain as binding.", "method": "Plane-wave PAW DFT, with a dipole correction, a 3×3 k-mesh and 0.15 eV of Gaussian smearing, from which the energies are extrapolated to none. PBEsol (cutoff 510 eV) chose the structures. r²SCAN+rVV10 (510 eV) and RPBE (510 eV) relaxed those again wherever they give a value, with no wider search. All are on r²SCAN+rVV10's lattice. In the DFT code each final energy had a search for lower electronic states with collinear spins, which doesn't try every magnetic order. There is no spin–orbit, zero-point or thermal term, and no vibrations were calculated. The free atom is in each method's lowest state, which needn't be the real atom's.", "search": "The learned potentials PET-MAD-S v1.6.0 and PET-OMat-S v1.0.0 (with D3) and a third one relaxed 510 random, grown and altered starts, and any that split or came within 4.3 Å of its periodic image was dropped. PBEsol at 450 eV on a 2×2 k-mesh shifted off Γ began to relax 13 of their low structures, and went on with 3, of which 2 had the full settings. A potential also chose some of the relaxations' steps, but every structure here ends on DFT's own forces (at most 0.06 eV/Å, or 0.08 in the other relaxed methods).", "definitions": "A cluster is heaped if an atom sits on top of others, or stands over 1.2 Å above one and clearly further from the slab, so an upright one counts. Any other is called flat, and can be tilted, puckered or even three-dimensional. Either may be a saddle. One under which a bond of the slab has parted counts apart, as reacted. Reactions, alloying and defects weren't searched for. But for their difference, the energies are of the lower of flat and heaped, and a positive binding is a gain.", "known_errors": "This method missed our own marks against measurements. In r²SCAN+rVV10, dimers' binding on metals had a median error of 47% (0.09 eV; always guessing the measured median gives 34%), too strong in 6 of 14, with the right sign in 10 of 11 changes over 0.1 eV. Lone atoms' binding, nearly all on metals, had a median error of 26% (0.53 eV; always guessing the measured median gives 15%), too strong in 21 of 26, with the right sign in 48 of 62 changes over 0.1 eV. Whether the flat cluster of six is the lower gave the observed wetting in 50 of 59 pairs, and wrongly said 'wets' in 9 and 'does not wet' in 0, while guessing that metals alone are wetted gets 50. No nitride, silica or passivated face was among these. A search of twice the effort from another seed, on 25 random pairs of this sort, ended over 0.1 eV lower for 8 of 129 structures and as much higher for 1 (by at most 1.2 eV, or 11% of that one's binding against free atoms). It found 6 forms that the first hadn't, and missed 3. With a denser mesh (and a metal one layer thicker) or a wider sheet, the binding per atom of 12 clusters of four against free atoms moved by at most 0.09 eV (2%). Heaped less flat moved by at most 0.11 eV (10% of its mean size), but for one case whose new search missed the lowest heap, by 2.0 eV.", "doubts": ["Some of these results are doubtful; see the notes after them."], "energies_eV": {"heaped less flat, for the whole cluster (positive if flat is lower)": {"PBEsol": 2.44, "r²SCAN+rVV10": 2.61, "RPBE": 1.93}, "binding per atom, against lone adatoms": {"PBEsol": -0.45, "r²SCAN+rVV10": -0.48, "RPBE": -0.47}, "binding of the last atom, against a lone adatom": {"PBEsol": -0.25, "r²SCAN+rVV10": -0.33, "RPBE": -0.35}, "binding per atom, against free atoms": {"PBEsol": 4.36, "r²SCAN+rVV10": 4.1, "RPBE": 3.3}, "binding against two clusters, of 3 and 3 atoms": {"PBEsol": 0.7, "r²SCAN+rVV10": 0.59, "RPBE": 0.47}}, "agreement_on_the_sign": {"heaped less flat, for the whole cluster (positive if flat is lower)": "all 3 methods agree", "binding per atom, against lone adatoms": "all 3 methods agree"}, "structures_in_PBEsol": {"surface_cell_ang": [[12.1, 0.0], [0.0, 12.1]], "flat": {"shape": "planar", "raised_atoms": 0, "distances_between_neighbours_ang": [2.97, 3.35, 3.35, 3.41, 3.41], "each_atom's_nearest_in_the_slab_ang": ["W 2.96, W 2.97, W 3.01, W 3.06", "W 2.96, W 2.97, W 3.01, W 3.06", "W 2.99, W 2.99, N 3.06", "W 2.99, W 2.99, N 3.06", "W 2.92, W 2.95, W 3.02, W 3.07", "W 2.92, W 2.95, W 3.02, W 3.07"], "heights_over_the_clean_slab's_highest_atom_but_H_ang": [1.87, 1.87, 2.32, 2.32, 1.84, 1.84], "largest_move_of_a_slab_atom_but_H_ang": 0.29, "bader_charge_e": -0.65, "atoms'_Hirshfeld_moments_muB": [0.0, 0.0, 0.0, 0.0, 0.0, 0.0], "moment_of_the_cell_muB": 0.0, "work_function_eV": 4.35, "binding_within_the_cluster_lifted_off_and_frozen_eV": 6.56, "binding_of_that_frozen_cluster_to_the_slab_eV": 19.58, "distance_to_its_periodic_image_ang": 6.0, "atoms_from_its_middle_ang": ["Bi -2.97 3.05 -0.14", "Bi 2.97 -3.06 -0.14", "Bi 0.02 1.49 0.31", "Bi -0.02 -1.48 0.31", "Bi 2.96 3.03 -0.17", "Bi -2.95 -3.03 -0.17"], "nearest_slab_atoms_ang": ["W -1.64 -4.60 -2.26", "W 1.64 4.60 -2.26", "W 4.43 1.54 -2.24", "W -4.43 -1.54 -2.24", "W 1.61 -1.42 -2.20", "W -1.61 1.42 -2.20", "W 4.46 -4.51 -2.26", "W -4.46 4.51 -2.26", "W -1.43 -1.57 -2.33", "W 1.43 1.57 -2.32", "W 1.54 -4.48 -2.37", "W -1.54 4.47 -2.37", "N -0.02 3.10 -2.29", "N 0.02 -3.10 -2.29", "W -4.53 1.59 -2.33", "W 4.53 -1.59 -2.33", "W 4.55 4.49 -2.34", "W -4.55 -4.49 -2.34"]}, "heaped": {"shape": "three-dimensional", "raised_atoms": 2, "distances_between_neighbours_ang": [2.86, 3.13, 3.13, 3.13, 3.13], "each_atom's_nearest_in_the_slab_ang": ["W 2.93, W 2.93, W 2.99, W 3.08", "W 2.93, W 2.93, W 2.99, W 3.07", "W 2.93, W 2.93, W 2.99, W 3.08", "W 2.93, W 2.93, W 2.99, W 3.07", "W 4.51", "W 4.51"], "heights_over_the_clean_slab's_highest_atom_but_H_ang": [1.82, 1.82, 1.82, 1.82, 4.09, 4.09], "largest_move_of_a_slab_atom_but_H_ang": 0.31, "bader_charge_e": -0.7, "atoms'_Hirshfeld_moments_muB": [0.0, 0.0, 0.0, 0.0, 0.0, 0.0], "moment_of_the_cell_muB": 0.0, "work_function_eV": 4.04, "binding_within_the_cluster_lifted_off_and_frozen_eV": 9.4, "binding_of_that_frozen_cluster_to_the_slab_eV": 14.3, "distance_to_its_periodic_image_ang": 6.2, "atoms_from_its_middle_ang": ["Bi 2.93 -0.04 -0.76", "Bi -2.93 0.04 -0.76", "Bi -0.04 2.93 -0.76", "Bi 0.04 -2.93 -0.76", "Bi -1.01 1.01 1.51", "Bi 1.01 -1.01 1.51"], "nearest_slab_atoms_ang": ["W 1.61 1.61 -2.78", "W -1.61 -1.61 -2.78", "W -4.48 1.44 -2.81", "W -1.44 4.48 -2.81", "W 1.44 -4.48 -2.81", "W 4.48 -1.44 -2.81", "W 1.50 -1.50 -2.94", "W -1.50 1.50 -2.94", "W -4.53 -1.50 -2.88", "W -1.50 -4.53 -2.88", "W 1.50 4.53 -2.88", "W 4.53 1.50 -2.88"]}}, "lone_adatom": {"binding_against_the_free_atom_eV": {"PBEsol": 4.81, "r²SCAN+rVV10": 4.58, "RPBE": 3.77}, "in_PBEsol": {"each_atom's_nearest_in_the_slab_ang": ["W 2.91, W 2.91, W 3.00, W 3.00"], "heights_over_the_clean_slab's_highest_atom_but_H_ang": [1.81], "largest_move_of_a_slab_atom_but_H_ang": 0.07, "bader_charge_e": -0.24, "atoms'_Hirshfeld_moments_muB": [0.0], "moment_of_the_cell_muB": 0.0, "work_function_eV": 4.14}}, "free_atom's_unpaired_electrons": {"PBEsol": 3.0, "r²SCAN+rVV10": 3.0, "RPBE": 3.0}, "clean_slab_in_PBEsol": {"work_function_eV": 4.0}, "other_runs": "Those of the lone adatom, the clean slab and the other references are in this pair's record of two atoms, and each smaller cluster's in its own.", "notes_on_the_results": {"doubts": ["With 6 Bi a learned potential gave a lower structure that came too near its periodic image, such as an endless chain, so a larger cell may hold a lower and longer shape.", "The program questioned the state or energy of the heaped cluster of 5 in r²SCAN+rVV10 (unconfirmed_state), the flat cluster in r²SCAN+rVV10 (unconfirmed_state) and the heaped cluster in r²SCAN+rVV10 (unconfirmed_state).", "The clean slab is magnetic in r²SCAN+rVV10, which may be an artefact, and the energies there include whatever of that magnetism the metal quenches."]}, "run_times": ["relaxations with a learned potential, and not DFT, 5 runs (102 atoms): 1 to 14 s each on one shared H100.", "search for a cluster's structures on the learned potential PET-MAD-S v1.6.0 (102 atoms): 1,030 s on 8 vCPUs (AMD EPYC).", "search for a cluster's structures on the learned potential PET-OMat-S v1.0.0 (102 atoms): 860 s on 8 vCPUs (AMD EPYC).", "PBEsol points of a first look at a cluster, in the DFT code, 3 runs (102 atoms): 157 to 493 s each on 8 vCPUs (AMD EPYC 9755, Intel Xeon).", "PBEsol points of a first look at a cluster (first steps chosen on PET-OMat-S v1.0.0, corrected to them), in the DFT code, 6 runs (102 atoms): 151 to 325 s each on 8 vCPUs (AMD EPYC, AMD EPYC 9755, Intel Xeon).", "PBEsol points of a first look at a cluster (first steps chosen on PET-MAD-S v1.6.0, corrected to them), in the DFT code, 4 runs (102 atoms): 177 to 187 s each on 8 vCPUs (AMD EPYC 9755, Intel Xeon).", "PBEsol points that relax a cluster (first steps chosen on PET-MAD-S v1.6.0, corrected to them), in the DFT code, 2 runs (102 atoms): 245 to 307 s each on 8 vCPUs (AMD EPYC).", "PBEsol points that relax a cluster (first steps chosen on PET-OMat-S v1.0.0, corrected to them), in the DFT code (102 atoms): 228 s on 8 vCPUs (AMD EPYC 9755).", "PBEsol points that relax a cluster, with the search for lower states (first steps chosen on PET-MAD-S v1.6.0, corrected to them), in the DFT code, 2 runs (102 atoms): 596 to 752 s each on 32 vCPUs (AMD EPYC 9755).", "r²SCAN+rVV10 points that relax a cluster, with the search for lower states (first steps chosen on PET-MAD-S v1.6.0, corrected to them), in the DFT code, 2 runs (102 atoms): 4,242 to 4,259 s each on 32 vCPUs (AMD EPYC, Intel Xeon).", "RPBE points that relax a cluster, with the search for lower states (first steps chosen on PET-MAD-S v1.6.0, corrected to them), in the DFT code, 2 runs (102 atoms): 1,087 to 1,478 s each on 32 vCPUs (Intel Xeon).", "PBEsol single points of a cluster lifted off its slab, with the search for lower states, in the DFT code, 2 runs (6 atoms): 52 to 136 s each on 8 vCPUs (AMD EPYC 9755)."]}